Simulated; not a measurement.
{"series": "Adsorption of the compounds MCl3 on α-cristobalite SiO₂(101) with 2.4 OSiMe₃ and 2.4 OH per nm²", "what_changes": "the central atom M", "about": "These values are gathered from the members' own records, and the series may have further members that aren't given here. A pair of members is compared in the methods that have both. The methods disagree on it if two put it in opposite orders, each by more than any stated margin, and it's otherwise too close to tell if one is within that margin. Signs are counted likewise. A percentage is null where the mean size is within the margin. Agreement between methods doesn't show that they're right.", "quantities": [{"quantity": "adsorption energy, in eV", "methods_and_checks": ["Plane-wave PAW DFT, with one adsorbate in a periodic slab's cell. A learned potential proposed the poses, r²SCAN+rVV10 relaxed the best, and the other functionals took its lowest structure, which they relaxed again on metals and left as it was elsewhere, so another form may be lower in them. Each value is for the lowest structure found in which the adsorbate stays whole, counted from the clean slab and the free adsorbate, and is negative for binding. A member that reacted in every start, or in effect in its lowest structure, is missing. Reactions weren't searched for and no barrier was calculated, so a member with no remark on a lower product may be only metastable too. Members can also differ in their cell, as each one's coverage shows, and unlike surfaces in their slab's thickness and in how fully they're ended."], "members": [{"member": "BCl3", "note": "0.6 per nm²; B bonded to the surface's O at 1.61 Å, reaching below the outermost atoms; the search also met a lower product of a reaction, at -0.99 eV in r²SCAN+rVV10; its class is unchecked against measurements; its own record has a doubt", "r²SCAN+rVV10": -0.53, "rev-vdW-DF2": -0.4, "RPBE-D3": -0.2, "HSE06-D3": -0.59, "ωB97M-V": -0.67}, {"member": "AlCl3", "note": "0.6 per nm²; Al bonded to the surface's O at 1.89 Å, hydrogen-bonded, reaching below the outermost atoms; counted from the monomer, though its vapour can be largely dimers; its class is unchecked against measurements; its own record has a doubt", "r²SCAN+rVV10": -1.59, "rev-vdW-DF2": -1.35, "RPBE-D3": -1.19, "HSE06-D3": -1.65, "ωB97M-V": -1.68}, {"member": "PCl3", "note": "0.6 per nm²; no bond to the surface, reaching below the outermost atoms; its class is unchecked against measurements; its own record has a doubt", "r²SCAN+rVV10": -0.4, "rev-vdW-DF2": -0.36, "RPBE-D3": -0.34, "HSE06-D3": -0.48, "ωB97M-V": -0.45}, {"member": "GaCl3", "note": "0.6 per nm²; Ga bonded to the surface's O at 2.02 Å, hydrogen-bonded, reaching below the outermost atoms; counted from the monomer, though its vapour can be largely dimers; its class is unchecked against measurements; its own record has a doubt", "r²SCAN+rVV10": -1.2, "rev-vdW-DF2": -0.93, "RPBE-D3": -0.78, "HSE06-D3": -1.23, "ωB97M-V": -1.28}, {"member": "InCl3", "note": "0.6 per nm²; In bonded to the surface's O at 2.23 Å, hydrogen-bonded, reaching below the outermost atoms; counted from the monomer, though its vapour can be largely dimers; its class is unchecked against measurements; its own record has a doubt", "r²SCAN+rVV10": -1.21, "rev-vdW-DF2": -0.92, "RPBE-D3": -0.76, "HSE06-D3": -1.24, "ωB97M-V": -1.3}], "agreement": {"margin": 0.05, "all methods": {"on_each_member's_sign": {"agree": 5, "disagree": 0}, "on_each_pair's_order": {"agree": 8, "disagree": 1, "too_close_to_tell": 1}}, "rev-vdW-DF2 against r²SCAN+rVV10": {"on_each_member's_sign": {"agree": 5, "disagree": 0}, "on_each_pair's_order": {"agree": 8, "disagree": 0, "too_close_to_tell": 2}, "mean_difference": 0.194, "mean_absolute_difference_as_percent_of_the_mean_size": 19.7, "mean_absolute_difference_in_changes_between_members_as_percent_of_their_mean_size": 20.9}, "RPBE-D3 against r²SCAN+rVV10": {"on_each_member's_sign": {"agree": 5, "disagree": 0}, "on_each_pair's_order": {"agree": 8, "disagree": 1, "too_close_to_tell": 1}, "mean_difference": 0.332, "mean_absolute_difference_as_percent_of_the_mean_size": 33.7, "mean_absolute_difference_in_changes_between_members_as_percent_of_their_mean_size": 28.4}, "HSE06-D3 against r²SCAN+rVV10": {"on_each_member's_sign": {"agree": 5, "disagree": 0}, "on_each_pair's_order": {"agree": 9, "disagree": 0, "too_close_to_tell": 1}, "mean_difference": -0.052, "mean_absolute_difference_as_percent_of_the_mean_size": 5.3, "mean_absolute_difference_in_changes_between_members_as_percent_of_their_mean_size": 4.2}, "ωB97M-V against r²SCAN+rVV10": {"on_each_member's_sign": {"agree": 5, "disagree": 0}, "on_each_pair's_order": {"agree": 9, "disagree": 0, "too_close_to_tell": 1}, "mean_difference": -0.09, "mean_absolute_difference_as_percent_of_the_mean_size": 9.1, "mean_absolute_difference_in_changes_between_members_as_percent_of_their_mean_size": 6.2}}}]}